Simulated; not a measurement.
{"material": "amorphous Si₇₀Ta₃₀ oxide", "family": "silicate, aluminate and oxynitride glasses", "design": {"Al": 0, "Mg": 0, "Sr": 0, "La": 0, "Y": 0, "Sc": 0, "Ta": 30, "Ti": 0, "nitrogen": 0}, "nominal_atomic_percent": {"Si": 22.22, "Ta": 9.52, "O": 68.25}, "method": "One small cell of this glass, which a learned potential quenched from the melt. r²SCAN in the DFT code relaxed the atoms without spin, in a cell whose volume the potential had set, and HSE06 was run on the result. A gap lies between a cell's highest filled and lowest empty levels at Γ, so tail and defect states count. The formation energy is from the elements' crystals and O₂ and N₂ molecules, with no correction. The quench is many orders of magnitude faster than any real melt's, and the glass has no hydrogen or pores, so a deposited film may be denser or lighter. This composition may crystallise or unmix when it is really melted.", "check_against_measurements": "None of these values has been checked against measurements.", "atoms_in_the_cell": {"O": 56, "Si": 18, "Ta": 8}, "shows_crystalline_order": false, "formation_energy_ev_per_atom": -2.889, "r2scan_gap_ev": 4.062, "hse06_gap_ev": 5.216, "relaxation": {"converged": true, "steps": 10, "energy_change_ev": -0.372, "largest_force_left_ev_per_angstrom": 0.033}, "structure_from_the_learned_potential": {"cubic_cell_side_angstrom": 10.883, "positions_angstrom": {"O": [[5.803, 8.325, 5.728], [8.52, 2.732, 8.864], [6.777, 1.579, 7.24], [5.718, 8.28, 2.869], [6.594, 3.588, 2.163], [7.346, 4.149, 4.587], [4.929, 0.552, 10.093], [4.181, 7.201, 7.714], [9.377, 8.495, 4.034], [9.394, 10.451, 2.31], [9.911, 4.132, 10.872], [9.772, 9.123, 6.553], [2.249, 10.601, 10.502], [6.137, 5.793, 6.39], [10.311, 7.698, 1.76], [10.053, 0.65, 4.638], [0.957, 9.462, 5.26], [0.102, 4.285, 6.683], [7.98, 8.23, 1.767], [0.991, 7.17, 3.704], [4.105, 1.227, 7.078], [7.53, 0.243, 9.337], [5.93, 7.309, 0.341], [0.4, 6.94, 6.944], [4.809, 3.015, 0.263], [2.766, 1.045, 3.554], [8.534, 2.14, 3.138], [5.048, 1.409, 2.447], [8.652, 6.248, 10.65], [0.757, 5.837, 1.239], [0.09, 1.68, 2.325], [4.65, 10.185, 4.153], [4.933, 5.205, 4.129], [9.349, 0.743, 7.396], [9.157, 5.457, 8.005], [8.894, 4.785, 2.555], [5.296, 3.307, 5.926], [3.7, 10.212, 1.661], [1.599, 8.628, 1.274], [2.162, 5.262, 5.308], [2.395, 2.165, 1.031], [6.803, 4.417, 10.067], [2.853, 6.661, 2.145], [1.364, 0.611, 7.038], [6.911, 1.507, 0.607], [3.647, 8.422, 10.421], [2.367, 3.015, 6.539], [2.486, 2.035, 8.955], [6.41, 7.559, 8.419], [0.789, 3.106, 4.451], [9.577, 6.202, 5.389], [5.065, 3.164, 8.541], [2.712, 4.097, 2.932], [4.408, 5.381, 9.891], [6.385, 9.821, 0.606], [3.72, 7.622, 4.461]], "Si": [[5.85, 2.384, 1.438], [7.891, 3.636, 3.158], [5.337, 2.302, 7.178], [4.05, 0.227, 2.988], [8.074, 1.305, 8.199], [6.435, 8.407, 1.414], [9.71, 0.999, 3.082], [5.651, 7.252, 6.965], [5.267, 4.018, 9.875], [5.95, 4.633, 5.264], [1.343, 3.931, 5.728], [2.545, 1.658, 7.351], [6.479, 0.237, 10.563], [1.244, 7.225, 2.055], [10.217, 5.71, 6.791], [9.288, 8.81, 2.474], [2.803, 9.379, 0.557], [4.998, 8.589, 4.311]], "Ta": [[4.869, 7.209, 9.609], [8.621, 4.513, 9.54], [10.752, 7.875, 5.262], [10.643, 10.732, 6.233], [3.184, 5.868, 3.817], [3.215, 1.329, 10.489], [9.762, 5.699, 1.153], [1.756, 2.483, 2.879]]}}, "structure_relaxed_by_dft": {"cubic_cell_side_angstrom": 10.883, "positions_angstrom": {"O": [[5.82, 8.324, 5.665], [8.496, 2.765, 8.86], [6.783, 1.531, 7.251], [5.702, 8.233, 2.796], [6.565, 3.633, 2.158], [7.281, 4.211, 4.579], [5.036, 0.485, 10.136], [4.161, 7.296, 7.7], [9.409, 8.573, 4.102], [9.24, 10.497, 2.322], [9.779, 4.21, 0.14], [9.931, 9.143, 6.661], [2.272, 10.496, 10.396], [5.982, 5.784, 6.331], [10.346, 7.833, 1.826], [9.929, 0.643, 4.649], [0.943, 9.574, 5.16], [10.819, 4.247, 6.46], [8.028, 8.061, 1.852], [1.035, 7.104, 3.711], [4.085, 1.257, 7.088], [7.614, 0.246, 9.363], [5.996, 7.37, 0.239], [0.53, 6.842, 6.824], [4.84, 3.018, 0.25], [2.821, 0.989, 3.539], [8.489, 2.22, 3.161], [5.092, 1.39, 2.389], [8.663, 6.353, 10.552], [0.604, 5.937, 1.151], [0.021, 1.698, 2.375], [4.676, 10.141, 4.073], [4.8, 5.093, 4.061], [9.374, 0.777, 7.389], [9.328, 5.453, 8.093], [8.836, 4.898, 2.588], [5.282, 3.272, 5.918], [3.731, 10.251, 1.546], [1.64, 8.655, 1.313], [2.127, 5.156, 5.26], [2.465, 1.989, 1.082], [6.813, 4.489, 10.092], [2.787, 6.6, 2.067], [1.396, 0.652, 7.065], [6.994, 1.555, 0.613], [3.65, 8.346, 10.408], [2.31, 3.171, 6.886], [2.54, 1.961, 9.071], [6.418, 7.472, 8.352], [1.052, 2.755, 4.656], [9.434, 6.401, 5.512], [5.146, 3.146, 8.542], [2.474, 4.09, 2.869], [4.407, 5.36, 9.817], [6.572, 9.85, 0.703], [3.739, 7.564, 4.42]], "Si": [[5.884, 2.404, 1.413], [7.857, 3.723, 3.154], [5.358, 2.278, 7.179], [4.091, 0.211, 2.919], [8.104, 1.312, 8.201], [6.506, 8.375, 1.389], [9.618, 1.032, 3.11], [5.612, 7.265, 6.906], [5.303, 4.01, 9.873], [5.841, 4.618, 5.214], [1.346, 3.859, 5.8], [2.551, 1.693, 7.442], [6.594, 0.248, 10.608], [1.204, 7.235, 2.037], [10.206, 5.721, 6.748], [9.271, 8.865, 2.557], [2.821, 9.323, 0.51], [5.002, 8.546, 4.252]], "Ta": [[4.872, 7.171, 9.539], [8.656, 4.534, 9.584], [10.795, 7.93, 5.324], [10.695, 10.777, 6.209], [3.065, 5.859, 3.765], [3.284, 1.178, 10.543], [9.603, 5.94, 1.182], [1.733, 2.403, 2.895]]}}, "run_times": ["a learned potential's quench at 7 K/ps in LAMMPS, 4 melts to a run, 4 runs (400 atoms): 3,564 to 3,685 s each on 4 vCPUs (AMD EPYC).", "a learned potential's quench of 6 small cells in LAMMPS (82 atoms): 172 s on 4 vCPUs (AMD EPYC).", "r²SCAN relaxation, 6 runs (82 atoms): 32 to 66 s each on 16 vCPUs (AMD EPYC, Intel Xeon).", "r²SCAN single point, 6 runs (82 atoms): 5 to 8 s each on 16 vCPUs (AMD EPYC).", "HSE06 single point, 6 runs (82 atoms): 13 to 18 s each on 16 vCPUs (AMD EPYC)."]}